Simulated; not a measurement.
{"material": "P-3m1 La₂O₃(0001) on Pm-3m KZnF₃(100)", "family": "junctions of semiconductors and insulators", "design": {"substrate": "KZnF3", "film": "La2O3", "fit": 1}, "method": "One abrupt interface between two stoichiometric slabs in vacuum, at 0 K, with the film strained to the substrate. Indices are on the axes of each space group's standard setting. Each crystal was relaxed beforehand in r²SCAN+rVV10 in VASP. The learned potential PET-MAD ranked its faces and endings, and with D3 chose the arrangement, and but for magnetic metals and some other magnets set the film's thinning and inner displacements and each slab's far face, which DFT holds as they are. r²SCAN+rVV10 in our DFT code (PAW, 480 eV, dipole correction) relaxed up to 6 Å on each side of the interface, and the same atoms of each slab alone, for up to three pairs of endings. The values are those of the pair with the highest work of separation less the cost of its two cuts, which is the potential's less what the bare slabs gain in DFT. Band edges are those of the unstrained bulk crystals in HSE06, plus any spin–orbit shift from r²SCAN in VASP, lined up by the atoms' potentials in each slab's middle, and followed to the interface along any field there.", "check_against_measurements": {"summary": "The valence offsets were compared with published measurements on 103 pairs, whatever face was measured, and the conduction offsets on 40, many of them derived from measured gaps. They were 0.91 and 0.93 eV off (root mean square). Half of the valence offsets were within 0.38 eV, but 19 missed by over 1 eV, and the worst by 3.9 eV. Sorted afterwards, those with a face that is said to be made neutral by a partly filled plane, or with a warning of a field, did no better than predicting no change, and those with a gap of over 6 eV were about 1.2 eV off. The work and the dipole are unchecked. About a fifth of the library was added after this comparison: most of its magnets, ordered alloys and semimetals, every crystal of over 24 atoms, and those with Pr, Nd or a noble gas.", "properties": {"valence offset": {"bar": "missed, with a mean error in a change of 0.92 eV, against a bar of 0.35 and 1.76 for predicting no change", "least_change_taken_as_resolved": "0.95 eV"}, "conduction offset": {"bar": "missed, with a mean error in a change of 0.70 eV, against a bar of 0.35 and 1.42 for predicting no change", "least_change_taken_as_resolved": "0.95 eV"}}}, "warnings": ["Nothing tests how far the two crystals would react in time, or whether this interface could be grown. Other faces, endings or oxygen contents can give very different values."], "caution": "Some of these results are doubtful; see the notes after them.", "substrate": {"formula": "KZnF3", "space_group": "Pm-3m", "lattice_lengths_A": [4.034, 4.034, 4.034], "face": "(100)", "cells_in_the_ending": 1, "outer_planes_before_relaxing": "ZnF₂, KF at 2.0 Å", "on_the_relaxed_bare_face": "each element's outermost atom lies at a depth of 0.0 Å for F, 0.1 Å for Zn and 2.0 Å for K", "hse06_gap_eV": 6.38, "r2scan_rvv10_gap_without_spin_orbit_coupling_eV": 4.61, "spin_orbit_coupling_included": true, "bare_ionisation_energy_eV": 8.43, "bare_electron_affinity_eV": 2.06}, "film": {"formula": "La2O3", "space_group": "P-3m1", "lattice_lengths_A": [3.924, 3.924, 6.077], "face": "(0001)", "cells_in_the_ending": 1, "outer_planes_before_relaxing": "O, La at 0.7 Å, O at 2.1 Å", "on_the_relaxed_bare_face": "each element's outermost atom lies at a depth of 0.0 Å for O and 0.6 Å for La", "note": "The lattice lengths are the unstrained crystal's, and the bare levels the strained film's.", "hse06_gap_eV": 5.27, "r2scan_rvv10_gap_without_spin_orbit_coupling_eV": 4.18, "spin_orbit_coupling_included": true, "bare_ionisation_energy_eV": 6.32, "bare_electron_affinity_eV": 1.05}, "fit": "6 cells of La₂O₃(0001) on 5 of KZnF₃(100), with [11-20] along [010], in 81.4 Å² and 215 atoms; the film is strained by +2.8% and −1.1% in the plane and −0.9% along its normal", "values": {"valence_offset_eV": 1.72, "conduction_offset_eV": 0.62, "work_of_separation_J_per_m2": 1.07, "shortest_distance_across_A": 1.91, "interface_dipole_eV": -0.39, "alignment": "staggered (type II), with the lower conduction edge in KZnF₃ and the higher valence edge in La₂O₃"}, "standard_errors": {}, "definitions": {"valence_offset_eV": "The film's valence edge less the substrate's.", "conduction_offset_eV": "The film's conduction edge less the substrate's.", "work_of_separation_J_per_m2": "The energy to part the interface into two relaxed slabs, with the film still strained.", "shortest_distance_across_A": "The shortest distance between an atom of the substrate and one of the film.", "interface_dipole_eV": "How far joining raises the film's levels against the substrate's, from where a common vacuum level puts them."}, "search": ["the learned potential PET-MAD, with D3's dispersion, relaxed 32 placings of 2 pairs of endings, and has a work of separation of 1.23 J/m² for this one", "KZnF₃ ends, before relaxing and in one cell of its face, in ZnF₂, KF at 2.0 Å", "La₂O₃ ends, before relaxing and in one cell of its face, in O, La at 0.7 Å, O at 2.1 Å"], "other_endings": ["in the same DFT with KZnF₃ ending in KF, ZnF₂ at 2.0 Å, which ranks 0.69 J/m² behind: valence offset +1.89 eV, conduction offset +0.79 eV, dipole +1.20 eV and work of separation 0.38 J/m², with a bare ionisation energy of 7.01 eV for KZnF₃ and O–K nearest across (its joined cell's furthest atom, of O, moved 0.41 Å)"], "bonding": "shortest distance across 1.91 Å (O–Zn, the film's atom first); contacts within 1.17 times their covalent radii and 0.7 Å of both atoms' shortest: O–Zn 6.1 per nm² at 1.91–2.03 Å, La–F 13.5 per nm² at 2.45–3.08 Å", "structure": {"cell_A": [[4.034, 0.0, 0.0], [0.0, 20.172, 0.0], [0.0, 0.0, 50.4]], "symbols": "K F Zn F F K F Zn F F K F Zn F F K F Zn F F K F Zn F F K F Zn F F K F Zn F F K F Zn F F K F Zn F F K F Zn F F K F Zn F F K F Zn F F K F Zn F F K F Zn F F K F Zn F F K F Zn F F K F Zn F F K F Zn F F K F Zn F F K F Zn F F K F Zn F F K F Zn F F K F Zn F F K F Zn F F K F Zn F F O La O La O O La O La O O La O La O O La O La O O La O La O O La O La O O La O La O O La O La O O La O La O O La O La O O La O La O O La O La O O La O La O O La O La O O La O La O O La O La O O La O La O O La O La O", "substrate_atoms": 125, "positions_from_the_learned_potential_A": [[4.03, 20.17, 7.14], [2.01, 2.02, 6.97], [2.01, 2.02, 8.97], [4.03, 2.01, 9.01], [2.01, 20.17, 9.01], [4.03, 20.17, 11.03], [2.02, 2.02, 11.0], [2.02, 2.02, 13.01], [0.0, 2.02, 13.01], [2.02, 0.0, 13.01], [0.0, 0.0, 15.03], [2.02, 2.02, 15.03], [2.02, 2.02, 17.05], [0.0, 2.02, 17.05], [2.02, 0.0, 17.05], [0.0, 0.0, 19.06], [2.02, 2.02, 19.06], [2.04, 2.04, 21.09], [0.02, 2.0, 21.2], [1.93, 0.03, 21.14], [3.79, 20.03, 22.94], [2.24, 2.1, 23.35], [2.16, 1.57, 25.19], [0.33, 2.4, 25.54], [1.34, 19.99, 24.82], [4.03, 4.03, 7.14], [2.01, 6.05, 6.97], [2.01, 6.05, 8.97], [4.03, 6.05, 9.01], [2.01, 4.03, 9.01], [4.03, 4.03, 11.03], [2.02, 6.05, 11.0], [2.02, 6.05, 13.01], [0.0, 6.05, 13.01], [2.02, 4.03, 13.01], [0.0, 4.03, 15.03], [2.02, 6.05, 15.03], [2.02, 6.05, 17.05], [0.0, 6.05, 17.05], [2.02, 4.03, 17.05], [0.0, 4.03, 19.06], [2.02, 6.05, 19.06], [2.11, 6.04, 21.13], [0.09, 6.03, 21.13], [2.06, 4.01, 21.18], [0.26, 4.09, 23.36], [2.39, 5.96, 23.24], [2.59, 6.53, 25.2], [0.56, 6.07, 25.23], [2.64, 4.66, 26.23], [4.03, 8.07, 7.14], [2.01, 10.08, 6.97], [2.01, 10.09, 8.97], [4.03, 10.08, 9.01], [2.01, 8.07, 9.01], [4.03, 8.06, 11.03], [2.02, 10.08, 11.0], [2.02, 10.09, 13.01], [0.0, 10.09, 13.01], [2.02, 8.07, 13.01], [0.0, 8.07, 15.03], [2.02, 10.09, 15.03], [2.02, 10.09, 17.05], [0.0, 10.09, 17.05], [2.02, 8.07, 17.05], [0.0, 8.07, 19.06], [2.02, 10.09, 19.06], [1.98, 10.1, 21.04], [3.99, 10.08, 21.04], [2.03, 8.05, 21.13], [4.01, 8.19, 22.96], [1.85, 10.31, 23.03], [1.65, 10.23, 25.07], [3.68, 10.1, 25.13], [1.85, 8.3, 24.66], [4.03, 12.1, 7.14], [2.01, 14.12, 6.97], [2.01, 14.12, 8.97], [4.03, 14.12, 9.01], [2.01, 12.1, 9.01], [4.03, 12.1, 11.03], [2.02, 14.12, 11.0], [2.02, 14.12, 13.01], [0.0, 14.12, 13.01], [2.02, 12.1, 13.01], [0.0, 12.1, 15.03], [2.02, 14.12, 15.03], [2.02, 14.12, 17.05], [0.0, 14.12, 17.05], [2.02, 12.1, 17.05], [0.0, 12.1, 19.06], [2.02, 14.12, 19.06], [2.03, 14.11, 21.03], [0.02, 14.13, 21.06], [2.01, 12.12, 21.02], [3.99, 12.14, 22.98], [2.15, 14.15, 23.05], [2.34, 14.17, 25.06], [0.33, 14.23, 25.1], [1.93, 12.22, 24.99], [4.03, 16.14, 7.14], [2.01, 18.15, 6.97], [2.01, 18.15, 8.97], [4.03, 18.15, 9.01], [2.01, 16.14, 9.01], [4.03, 16.13, 11.03], [2.02, 18.15, 11.0], [2.02, 18.15, 13.01], [0.0, 18.15, 13.01], [2.02, 16.14, 13.01], [0.0, 16.14, 15.03], [2.02, 18.15, 15.03], [2.02, 18.15, 17.05], [0.0, 18.15, 17.05], [2.02, 16.14, 17.05], [0.0, 16.14, 19.06], [2.02, 18.15, 19.06], [1.93, 18.14, 21.04], [3.95, 18.17, 21.06], [2.0, 16.14, 21.04], [0.02, 16.04, 22.91], [1.78, 18.02, 23.09], [1.57, 17.97, 25.09], [3.51, 18.45, 25.35], [2.45, 16.14, 24.97], [0.93, 19.45, 43.43], [2.94, 0.35, 42.82], [0.93, 1.58, 41.29], [0.92, 19.57, 39.81], [2.94, 0.48, 39.15], [0.92, 19.58, 37.39], [2.94, 0.49, 36.74], [0.92, 1.64, 35.27], [0.92, 19.6, 33.79], [2.94, 0.5, 33.15], [0.92, 19.53, 31.42], [2.94, 0.43, 30.7], [0.55, 1.24, 29.14], [0.53, 19.8, 27.47], [2.59, 0.84, 26.88], [2.94, 16.08, 43.43], [0.92, 17.16, 42.82], [2.94, 18.39, 41.29], [2.94, 16.21, 39.81], [0.92, 17.29, 39.15], [2.94, 16.22, 37.39], [0.92, 17.3, 36.74], [2.94, 18.45, 35.27], [2.94, 16.24, 33.79], [0.92, 17.31, 33.15], [2.91, 16.22, 31.36], [0.87, 17.29, 30.68], [3.25, 18.42, 29.1], [3.23, 16.4, 27.52], [1.23, 17.5, 26.97], [0.93, 12.72, 43.43], [2.94, 13.8, 42.82], [0.93, 15.03, 41.29], [0.92, 12.85, 39.81], [2.94, 13.93, 39.15], [0.92, 12.86, 37.39], [2.94, 13.94, 36.74], [0.92, 15.08, 35.27], [0.92, 12.88, 33.79], [2.94, 13.95, 33.15], [0.98, 12.9, 31.37], [3.02, 13.95, 30.67], [0.58, 15.15, 29.13], [0.66, 12.9, 27.45], [2.62, 14.07, 27.06], [2.94, 9.36, 43.43], [0.92, 10.44, 42.82], [2.94, 11.67, 41.29], [2.94, 9.49, 39.81], [0.92, 10.56, 39.15], [2.94, 9.5, 37.39], [0.92, 10.57, 36.74], [2.94, 11.72, 35.27], [2.94, 9.51, 33.79], [0.92, 10.59, 33.15], [2.95, 9.61, 31.39], [0.92, 10.61, 30.72], [3.4, 11.78, 29.12], [3.34, 9.49, 27.65], [1.34, 10.56, 27.06], [0.93, 6.0, 43.43], [2.94, 7.08, 42.82], [0.93, 8.31, 41.29], [0.92, 6.12, 39.81], [2.94, 7.2, 39.15], [0.92, 6.14, 37.39], [2.94, 7.21, 36.74], [0.92, 8.36, 35.27], [0.92, 6.15, 33.79], [2.94, 7.23, 33.15], [0.92, 6.2, 31.46], [2.93, 7.27, 30.74], [0.81, 8.37, 29.25], [0.87, 6.13, 27.76], [2.88, 7.31, 27.02], [2.94, 2.64, 43.43], [0.92, 3.71, 42.82], [2.94, 4.95, 41.29], [2.94, 2.76, 39.81], [0.92, 3.84, 39.15], [2.94, 2.77, 37.39], [0.92, 3.85, 36.74], [2.94, 5.0, 35.27], [2.94, 2.79, 33.79], [0.92, 3.87, 33.15], [2.89, 2.79, 31.23], [0.87, 4.0, 30.71], [3.01, 5.39, 29.36], [3.02, 2.94, 27.88], [0.98, 3.88, 28.27]], "relaxed_positions_A": [[4.03, 20.17, 7.14], [2.01, 2.02, 6.97], [2.01, 2.02, 8.97], [4.03, 2.01, 9.01], [2.01, 20.17, 9.01], [4.03, 20.17, 11.03], [2.02, 2.02, 11.0], [2.02, 2.02, 13.01], [0.0, 2.02, 13.01], [2.02, 0.0, 13.01], [0.0, 0.0, 15.03], [2.02, 2.02, 15.03], [2.02, 2.02, 17.05], [0.0, 2.02, 17.05], [2.02, 0.0, 17.05], [0.0, 0.0, 19.06], [2.02, 2.02, 19.06], [2.04, 2.04, 21.13], [0.03, 1.99, 21.17], [1.94, 0.02, 21.11], [3.79, 20.01, 22.96], [2.24, 2.11, 23.29], [2.18, 1.56, 25.16], [0.3, 2.32, 25.43], [1.46, 19.97, 24.73], [4.03, 4.03, 7.14], [2.01, 6.05, 6.97], [2.01, 6.05, 8.97], [4.03, 6.05, 9.01], [2.01, 4.03, 9.01], [4.03, 4.03, 11.03], [2.02, 6.05, 11.0], [2.02, 6.05, 13.01], [0.0, 6.05, 13.01], [2.02, 4.03, 13.01], [0.0, 4.03, 15.03], [2.02, 6.05, 15.03], [2.02, 6.05, 17.05], [0.0, 6.05, 17.05], [2.02, 4.03, 17.05], [0.0, 4.03, 19.06], [2.02, 6.05, 19.06], [2.11, 6.04, 21.15], [0.09, 6.04, 21.1], [2.05, 4.02, 21.13], [0.26, 4.11, 23.41], [2.38, 5.96, 23.21], [2.56, 6.52, 25.21], [0.52, 6.11, 25.2], [2.6, 4.63, 26.14], [4.03, 8.07, 7.14], [2.01, 10.08, 6.97], [2.01, 10.09, 8.97], [4.03, 10.08, 9.01], [2.01, 8.07, 9.01], [4.03, 8.06, 11.03], [2.02, 10.08, 11.0], [2.02, 10.09, 13.01], [0.0, 10.09, 13.01], [2.02, 8.07, 13.01], [0.0, 8.07, 15.03], [2.02, 10.09, 15.03], [2.02, 10.09, 17.05], [0.0, 10.09, 17.05], [2.02, 8.07, 17.05], [0.0, 8.07, 19.06], [2.02, 10.09, 19.06], [1.98, 10.1, 21.06], [3.99, 10.08, 21.01], [2.03, 8.05, 21.11], [4.0, 8.2, 22.98], [1.84, 10.31, 23.01], [1.65, 10.23, 25.09], [3.68, 10.11, 25.08], [1.88, 8.3, 24.65], [4.03, 12.1, 7.14], [2.01, 14.12, 6.97], [2.01, 14.12, 8.97], [4.03, 14.12, 9.01], [2.01, 12.1, 9.01], [4.03, 12.1, 11.03], [2.02, 14.12, 11.0], [2.02, 14.12, 13.01], [0.0, 14.12, 13.01], [2.02, 12.1, 13.01], [0.0, 12.1, 15.03], [2.02, 14.12, 15.03], [2.02, 14.12, 17.05], [0.0, 14.12, 17.05], [2.02, 12.1, 17.05], [0.0, 12.1, 19.06], [2.02, 14.12, 19.06], [2.04, 14.11, 21.04], [0.02, 14.13, 21.03], [2.01, 12.12, 20.99], [3.98, 12.14, 23.02], [2.15, 14.15, 23.03], [2.34, 14.15, 25.07], [0.32, 14.22, 25.05], [1.95, 12.21, 24.96], [4.03, 16.14, 7.14], [2.01, 18.15, 6.97], [2.01, 18.15, 8.97], [4.03, 18.15, 9.01], [2.01, 16.14, 9.01], [4.03, 16.13, 11.03], [2.02, 18.15, 11.0], [2.02, 18.15, 13.01], [0.0, 18.15, 13.01], [2.02, 16.14, 13.01], [0.0, 16.14, 15.03], [2.02, 18.15, 15.03], [2.02, 18.15, 17.05], [0.0, 18.15, 17.05], [2.02, 16.14, 17.05], [0.0, 16.14, 19.06], [2.02, 18.15, 19.06], [1.94, 18.13, 21.06], [3.96, 18.16, 21.03], [2.0, 16.13, 21.0], [0.03, 16.04, 22.95], [1.8, 18.0, 23.05], [1.61, 17.98, 25.09], [3.57, 18.43, 25.26], [2.4, 16.13, 24.95], [0.91, 19.45, 43.43], [2.93, 0.36, 42.82], [0.91, 1.59, 41.29], [0.91, 19.58, 39.81], [2.93, 0.48, 39.15], [0.91, 19.59, 37.39], [2.93, 0.49, 36.74], [0.91, 1.64, 35.27], [0.91, 19.61, 33.79], [2.93, 0.51, 33.15], [0.91, 19.54, 31.4], [2.93, 0.45, 30.7], [0.6, 1.26, 29.14], [0.54, 19.81, 27.48], [2.59, 0.83, 26.88], [2.93, 16.09, 43.43], [0.91, 17.17, 42.82], [2.93, 18.4, 41.29], [2.93, 16.22, 39.81], [0.91, 17.29, 39.15], [2.93, 16.23, 37.39], [0.91, 17.3, 36.74], [2.93, 18.45, 35.27], [2.93, 16.24, 33.79], [0.91, 17.32, 33.15], [2.91, 16.24, 31.34], [0.88, 17.31, 30.69], [3.22, 18.45, 29.08], [3.22, 16.39, 27.54], [1.22, 17.51, 26.98], [0.91, 12.73, 43.43], [2.93, 13.81, 42.82], [0.91, 15.04, 41.29], [0.91, 12.86, 39.81], [2.93, 13.93, 39.15], [0.91, 12.87, 37.39], [2.93, 13.94, 36.74], [0.91, 15.09, 35.27], [0.91, 12.88, 33.79], [2.93, 13.96, 33.15], [0.96, 12.91, 31.34], [2.99, 13.97, 30.67], [0.63, 15.13, 29.1], [0.67, 12.91, 27.51], [2.65, 14.07, 27.05], [2.93, 9.37, 43.43], [0.91, 10.44, 42.82], [2.93, 11.68, 41.29], [2.93, 9.49, 39.81], [0.91, 10.57, 39.15], [2.93, 9.5, 37.39], [0.91, 10.58, 36.74], [2.93, 11.73, 35.27], [2.93, 9.52, 33.79], [0.91, 10.6, 33.15], [2.95, 9.61, 31.35], [0.92, 10.62, 30.72], [3.31, 11.78, 29.11], [3.29, 9.5, 27.69], [1.29, 10.57, 27.06], [0.91, 6.0, 43.43], [2.93, 7.08, 42.82], [0.91, 8.32, 41.29], [0.91, 6.13, 39.81], [2.93, 7.21, 39.15], [0.91, 6.14, 37.39], [2.93, 7.22, 36.74], [0.91, 8.37, 35.27], [0.91, 6.16, 33.79], [2.93, 7.24, 33.15], [0.89, 6.19, 31.43], [2.91, 7.27, 30.74], [0.82, 8.37, 29.22], [0.85, 6.15, 27.78], [2.86, 7.31, 27.03], [2.93, 2.64, 43.43], [0.91, 3.72, 42.82], [2.93, 4.95, 41.29], [2.93, 2.77, 39.81], [0.91, 3.85, 39.15], [2.93, 2.78, 37.39], [0.91, 3.86, 36.74], [2.93, 5.01, 35.27], [2.93, 2.8, 33.79], [0.91, 3.87, 33.15], [2.88, 2.79, 31.21], [0.87, 3.99, 30.71], [2.94, 5.37, 29.35], [2.95, 2.94, 27.88], [0.91, 3.9, 28.22]], "largest_force_eV_per_A": 0.061}, "notes_on_the_results": {"warnings": ["The joined cell has rearranged, moving an atom of F in KZnF₃ by 1.3 Å, and another search could end elsewhere.", "The crystals have begun to react or mix, and the values include that. These atoms have lost at least half of their shortest bonds to their own crystal, and are bonded to the other: 1 F of KZnF₃ (from Zn to La)."]}, "run_times": ["structure search with the learned potential PET-MAD and D3 (215 atoms): 672 s on 16 vCPUs (AMD EPYC).", "r²SCAN+rVV10 potentials and edges of a bulk crystal in our DFT code, 2 runs (5 atoms): 6 s each on 16 vCPUs (AMD EPYC).", "HSE06 band edges of a bulk crystal in our DFT code, 2 runs (5 atoms): 7 s each on 16 vCPUs (AMD EPYC).", "r²SCAN+rVV10 relaxation of a slab in our DFT code, 5 runs (90 to 215 atoms): 43 to 1,742 s each on 16 vCPUs (AMD EPYC, Intel Xeon).", "r²SCAN+rVV10 single point of a slab in our DFT code, 2 runs (215 atoms): 213 to 243 s each on 60 vCPUs (Intel Xeon).", "r²SCAN+rVV10 single point of a slab in our DFT code, 3 runs (90 to 125 atoms): 81 to 248 s each on 16 vCPUs (Intel Xeon)."]}